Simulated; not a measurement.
{"formula": "Sc3MnIn3Ge2", "space_group": "P-62m", "property": "Bader charges", "method": {"name": "r²SCAN, with Bader's analysis of the density", "program": "our DFT code", "known_error": "In our tests on over 100 crystals, our DFT code's and VASP's mean charges of an element differed by 0.01 e in the median, and by about 0.3 e at most, in perchlorates, where our DFT code's match a calculation with all the electrons."}, "notes": ["A Bader charge is not an oxidation state: in a salt it's usually smaller, and in an alloy it also counts how the atoms share the space.", "Our own script averages the atoms' charges, and gives any maximum of the density on a bond between two like atoms of a non-metal or metalloid to those atoms.", "Electrons between the atoms, as in an electride, count as an atom's unless the density has a maximum there.", "The remaining notes are on the crystal's structure and ground state.", "r²SCAN can give a metal moments that are too large, or that the real one lacks, and can choose the wrong order."], "structure": {"cell": {"a": 7.198, "c": 4.03}, "sites": [["Sc", "3f", 0.4081, 0, 0], ["Mn", "1a", 0, 0, 0], ["In", "3g", 0.7477, 0, 0.5], ["Ge", "2d", "1/3", "2/3", 0.5]], "relaxed_in": "r²SCAN", "starting_structure": "a guess, made by putting other elements into a known structure and scaling its cell"}, "values": {"mean_charges_e": {"Sc": 1.48, "Mn": -0.36, "In": -0.35, "Ge": -1.53}, "mean_basin_volumes_Å3": {"Sc": 12.8, "Mn": 17.4, "In": 23.5, "Ge": 27.4}}, "ground_state": {"method": "r²SCAN", "program": "our DFT code", "energy_above_hull_meV_per_atom": 120, "magnetic_order": "antiferromagnetic"}, "run_times": {"this_property": ["Our DFT code, r²SCAN single point with Bader charges (18 atoms, 288 k-points, spin-polarised): 49 s on 16 vCPUs (AMD EPYC)."]}}